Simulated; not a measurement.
{"formula": "AsTeAt", "space_group": "P3m1", "property": "band gap", "method": {"name": "HSE06, without phonons or spin–orbit coupling, but for the values that name the coupling", "program": "dft", "known_error": "We have no test against measurement on compounds of Po or At, and in our tests on 56 of Tl, Pb or Bi, HSE06 without spin–orbit coupling missed the measured gap by 0.5 eV on average, and was usually too wide."}, "notes": ["HSE06's band edges were sought on its k-mesh, at points where the ground state's bands lie at or near their edges, and where its own levels pointed to a narrower gap. So a place that symmetry doesn't fix is usually taken from those bands, and is only rough.", "The change that spin–orbit coupling makes to the gap is from HSE06 made self-consistent with it.", "The gap with the coupling is the one to compare with measurement.", "In our tests on 16 gaps under 4 eV, HSE06 with the coupling was 0.2 eV narrower than measured on average, and it can be 1 eV narrower in an ionic crystal.", "Coordinates of k are in the reciprocal axes of the conventional cell.", "The remaining notes are on the crystal's structure and ground state.", "Nearly all the compounds of At from which the hull is built are copies of like elements' compounds, so a missing competing phase is likelier than usual.", "Spin–orbit coupling, left out unless a result names it, is strong in At. In our r²SCAN tests it raised four astatides' formation energies by 0.2 eV per At atom, lowered KAtF₄'s by as much, and narrowed the astatides' gaps by up to 0.9 eV.", "The ground state's two gaps alone don't show whether spin–orbit coupling has inverted the bands."], "caution": "Some of these results are doubtful; see the notes after them.", "values": {"band_gap_eV": 1.18, "gap_type": "indirect", "valence_top_at": "near k = (0.13, 0, 0.29)", "conduction_bottom_at": "A", "least_direct_gap_eV": 1.32, "least_direct_gap_at": "near k = (0.16, 0, 0.2)", "band_gap_with_spin_orbit_eV": 0.51, "least_direct_gap_with_spin_orbit_eV": 0.7}, "structure": {"cell": {"a": 4.092, "c": 6.821}, "sites": [["As", "1a", 0, 0, 0], ["Te", "1b", "1/3", "2/3", 0.2228], ["At", "1c", "2/3", "1/3", 0.7037]], "relaxed_in": "r²SCAN+rVV10", "starting_structure": "a guess, made by putting other elements into another crystal's structure, with its cell estimated from like compounds, by learned potentials and a fit to DFT's volumes"}, "ground_state": {"method": "r²SCAN+rVV10", "program": "dft", "energy_above_hull_meV_per_atom": 9, "band_gap_eV": 0.97, "band_gap_with_spin_orbit_eV": 0.38, "magnetic_order": "none"}, "notes_on_the_results": {"notes": ["In so narrow a gap the coupling may have inverted the bands, which this calculation doesn't check.", "The remaining notes are on the crystal's structure and ground state.", "The crystal lies 9 meV per atom above another structure of this formula, one built by analogy with a form of AsSeI, in space group P2_1/m."]}, "run_times": {"this_property": ["HSE06 single point with band energies (3 atoms, 196 k-points, bands at 6 k-points): 48 s on 16 vCPUs (Intel Xeon).", "HSE06+SOC single point with band energies (3 atoms, 196 k-points, bands at 4 k-points): 4.9 min on 16 vCPUs (Intel Xeon).", "Together these used 92 vCPU-minutes."]}}